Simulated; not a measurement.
{"series": "Adsorption of the compounds MF6 on bare monoclinic HfO₂(-111), beyond DFT", "what_changes": "the central atom M", "about": "These values are gathered from the members' own records, and the series may have further members that aren't given here. A pair of members is compared in the methods that have both. The methods disagree on it if two put it in opposite orders, each by more than any stated margin, and it's otherwise too close to tell if one is within that margin. Signs are counted likewise. A percentage is null where the mean size is within the margin. Agreement between methods doesn't show that they're right.", "quantities": [{"quantity": "adsorption energy, in eV", "methods_and_checks": ["Plane-wave PAW DFT, with one adsorbate in a periodic slab's cell. A learned potential proposed the poses, r²SCAN+rVV10 relaxed the best, and the other functionals took its lowest structure, which they relaxed again on metals and left as it was elsewhere, so another form may be lower in them. Each value is for the lowest structure found in which the adsorbate stays whole, counted from the clean slab and the free adsorbate, and is negative for binding. A member that reacted in every start, or in effect in its lowest structure, is missing. Reactions weren't searched for and no barrier was calculated, so a member with no remark on a lower product may be only metastable too. Members can also differ in their cell, as each one's coverage shows, and unlike surfaces in their slab's thickness and in how fully they're ended. The methods beyond DFT are single points on r²SCAN+rVV10's structures. The RPA takes the whole slab and PBEsol's orbitals, and rSE adds renormalised single excitations. A CCSD(T)-corrected value is RPA+rSE's on the slab, or failing that r²SCAN+rVV10's, plus CCSD(T)'s difference from it on a capped cluster."], "members": [{"member": "MoF6", "note": "0.8 per nm²; Mo bonded to the surface's O at 1.84 Å; the search also met a lower product of a reaction, at -3.42 eV in r²SCAN+rVV10; in r²SCAN+rVV10 its class is unchecked against measurements; in RPA+rSE its class is unchecked against measurements", "RPA+rSE": -2.37, "RPA": -2.5, "r²SCAN+rVV10": -2.81, "rev-vdW-DF2": -2.1, "RPBE-D3": -1.64, "HSE06-D3": -2.67, "ωB97M-V": -2.73}, {"member": "WF6", "note": "0.8 per nm²; W bonded to the surface's O at 1.83 Å; the search also met a lower product of a reaction, at -3.06 eV in r²SCAN+rVV10; in r²SCAN+rVV10 its class is unchecked against measurements; in RPA+rSE its class is unchecked against measurements", "RPA+rSE": -2.4, "RPA": -2.49, "r²SCAN+rVV10": -2.7, "rev-vdW-DF2": -2.11, "RPBE-D3": -1.71, "HSE06-D3": -2.67, "ωB97M-V": -2.78}], "agreement": {"margin": 0.05, "all methods": {"on_each_member's_sign": {"agree": 2, "disagree": 0}, "on_each_pair's_order": {"agree": 0, "disagree": 1}}, "RPA against RPA+rSE": {"on_each_member's_sign": {"agree": 2, "disagree": 0}, "on_each_pair's_order": {"agree": 0, "disagree": 0, "too_close_to_tell": 1}, "mean_difference": -0.11, "mean_absolute_difference_as_percent_of_the_mean_size": 4.6, "mean_absolute_difference_in_changes_between_members_as_percent_of_their_mean_size": null}, "r²SCAN+rVV10 against RPA+rSE": {"on_each_member's_sign": {"agree": 2, "disagree": 0}, "on_each_pair's_order": {"agree": 0, "disagree": 0, "too_close_to_tell": 1}, "mean_difference": -0.37, "mean_absolute_difference_as_percent_of_the_mean_size": 15.5, "mean_absolute_difference_in_changes_between_members_as_percent_of_their_mean_size": null}, "rev-vdW-DF2 against RPA+rSE": {"on_each_member's_sign": {"agree": 2, "disagree": 0}, "on_each_pair's_order": {"agree": 0, "disagree": 0, "too_close_to_tell": 1}, "mean_difference": 0.28, "mean_absolute_difference_as_percent_of_the_mean_size": 11.7, "mean_absolute_difference_in_changes_between_members_as_percent_of_their_mean_size": null}, "RPBE-D3 against RPA+rSE": {"on_each_member's_sign": {"agree": 2, "disagree": 0}, "on_each_pair's_order": {"agree": 0, "disagree": 0, "too_close_to_tell": 1}, "mean_difference": 0.71, "mean_absolute_difference_as_percent_of_the_mean_size": 29.8, "mean_absolute_difference_in_changes_between_members_as_percent_of_their_mean_size": null}, "HSE06-D3 against RPA+rSE": {"on_each_member's_sign": {"agree": 2, "disagree": 0}, "on_each_pair's_order": {"agree": 0, "disagree": 0, "too_close_to_tell": 1}, "mean_difference": -0.285, "mean_absolute_difference_as_percent_of_the_mean_size": 11.9, "mean_absolute_difference_in_changes_between_members_as_percent_of_their_mean_size": null}, "ωB97M-V against RPA+rSE": {"on_each_member's_sign": {"agree": 2, "disagree": 0}, "on_each_pair's_order": {"agree": 0, "disagree": 0, "too_close_to_tell": 1}, "mean_difference": -0.37, "mean_absolute_difference_as_percent_of_the_mean_size": 15.5, "mean_absolute_difference_in_changes_between_members_as_percent_of_their_mean_size": null}}}]}